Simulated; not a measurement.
{"series": "Selective deposition: Ru(tmm)(CO)₃ [tricarbonyl(trimethylenemethane)ruthenium] on a layer of each inhibitor on amorphous TiO₂ with 4.1 OH per nm²", "what_changes": "the inhibitor", "about": "These values are gathered from the members' own records, and the series may have further members that aren't given here. A pair of members is compared in the methods that have both. The methods disagree on it if two put it in opposite orders, each by more than any stated margin, and it's otherwise too close to tell if one is within that margin. Signs are counted likewise. A percentage is null where the mean size is within the margin. Agreement between methods doesn't show that they're right.", "quantities": [{"quantity": "the whole precursor's adsorption energy on the full layer, in eV", "methods_and_checks": ["Plane-wave PAW DFT on slabs in the DFT code. Learned potentials proposed the structures, r²SCAN+rVV10 converged them, and any other method is a single point on those. Energies have no zero-point terms. Each member has the fastest of its searched reactions, by transition-state theory at 250 °C and 10 Pa, so the sort can change along the series. A product can fall back until its by-product leaves, or until a further step uses it up, which is assumed to take a second. An H atom that splits off an arriving molecule on a metal is assumed not to return. The layer is one packing in a small periodic cell, on an ideal slab, and a missing molecule repeats in every cell. A real layer has a range of gaps, and boundaries and dirt, and can spread aside to make room. A co-reactant can also change it, as by hydrolysing a silane's remaining ligands. So these numbers don't say whether a real film grows. No barrier in a layer has been checked against a measurement. Forty cases on layers were searched again, from another seed and with twice the effort. In r²SCAN+rVV10, 76 bound states moved by 0.06 eV on average (5% of the binding), and three were lower by 0.2 to 0.9 eV. 126 reactions' tops moved by 0.15 eV (13% of their mean distance from the gas's level): 12 were lower by 0.2 to 1.3 eV, and 14 higher by 0.2 to 1.0. So the fastest rate at 250 °C moved over a hundredfold on 17 of 75 faces. Both searches share their potentials and their rules for sites, and can miss the same path. These are calculated steps on ideal slabs, and no forecast of whether or where a film grows, even where the methods agree. A rule that we built on such steps called 22 of 50 published cases of selective deposition rightly (44%), where always saying “no selectivity” gets 25."], "members": [{"member": "AcOH [acetic acid]", "r²SCAN+rVV10": -0.79, "rev-vdW-DF2": -0.68, "optB88-vdW": -0.98, "HSE06-D3(BJ)": -0.9, "ωB97M-V": -0.85}, {"member": "BuPO₃H₂ [butylphosphonic acid]", "r²SCAN+rVV10": -0.73, "rev-vdW-DF2": -0.65, "optB88-vdW": -0.95, "HSE06-D3(BJ)": -0.76, "ωB97M-V": -0.79}, {"member": "EtOH [ethanol]", "r²SCAN+rVV10": -0.7, "rev-vdW-DF2": -0.6, "optB88-vdW": -0.85, "HSE06-D3(BJ)": -0.77, "ωB97M-V": -0.75}, {"member": "Hacac [acetylacetone (enol)]", "r²SCAN+rVV10": -0.84, "rev-vdW-DF2": -0.7, "optB88-vdW": -1.04, "HSE06-D3(BJ)": -0.93, "ωB97M-V": -0.88}, {"member": "Si(nPr)(OMe)₃ [trimethoxy(propyl)silane]", "r²SCAN+rVV10": -0.66, "rev-vdW-DF2": -0.59, "optB88-vdW": -0.87, "HSE06-D3(BJ)": -0.7, "ωB97M-V": -0.72}, {"member": "SiMe₂(NMe₂)₂ [bis(dimethylamino)dimethylsilane]", "r²SCAN+rVV10": -0.62, "rev-vdW-DF2": -0.5, "optB88-vdW": -0.79, "HSE06-D3(BJ)": -0.67}, {"member": "SiMe₃(NMe₂) [(dimethylamino)trimethylsilane]", "r²SCAN+rVV10": -0.54, "rev-vdW-DF2": -0.5, "optB88-vdW": -0.74, "HSE06-D3(BJ)": -0.59, "ωB97M-V": -0.6}, {"member": "aniline", "r²SCAN+rVV10": -0.92, "rev-vdW-DF2": -0.8, "optB88-vdW": -1.09, "HSE06-D3(BJ)": -0.97}, {"member": "hexyne [3-hexyne]", "r²SCAN+rVV10": -0.49, "rev-vdW-DF2": -0.39, "optB88-vdW": -0.66, "HSE06-D3(BJ)": -0.51}, {"member": "pyridine", "r²SCAN+rVV10": -0.75, "rev-vdW-DF2": -0.61, "optB88-vdW": -0.86, "HSE06-D3(BJ)": -0.84, "ωB97M-V": -0.79}]}, {"quantity": "the energy of the fastest reaction's top on the full layer, from the reactants, in eV"}, {"quantity": "the whole precursor's adsorption energy on the layer with one molecule missing, in eV", "methods_and_checks": ["Plane-wave PAW DFT on slabs in the DFT code. Learned potentials proposed the structures, r²SCAN+rVV10 converged them, and any other method is a single point on those. Energies have no zero-point terms. Each member has the fastest of its searched reactions, by transition-state theory at 250 °C and 10 Pa, so the sort can change along the series. A product can fall back until its by-product leaves, or until a further step uses it up, which is assumed to take a second. An H atom that splits off an arriving molecule on a metal is assumed not to return. The layer is one packing in a small periodic cell, on an ideal slab, and a missing molecule repeats in every cell. A real layer has a range of gaps, and boundaries and dirt, and can spread aside to make room. A co-reactant can also change it, as by hydrolysing a silane's remaining ligands. So these numbers don't say whether a real film grows. No barrier in a layer has been checked against a measurement. Forty cases on layers were searched again, from another seed and with twice the effort. In r²SCAN+rVV10, 76 bound states moved by 0.06 eV on average (5% of the binding), and three were lower by 0.2 to 0.9 eV. 126 reactions' tops moved by 0.15 eV (13% of their mean distance from the gas's level): 12 were lower by 0.2 to 1.3 eV, and 14 higher by 0.2 to 1.0. So the fastest rate at 250 °C moved over a hundredfold on 17 of 75 faces. Both searches share their potentials and their rules for sites, and can miss the same path. These are calculated steps on ideal slabs, and no forecast of whether or where a film grows, even where the methods agree. A rule that we built on such steps called 22 of 50 published cases of selective deposition rightly (44%), where always saying “no selectivity” gets 25."], "members": [{"member": "AcOH [acetic acid]", "r²SCAN+rVV10": -0.79, "rev-vdW-DF2": -0.69, "optB88-vdW": -0.98, "HSE06-D3(BJ)": -0.92, "ωB97M-V": -0.83}, {"member": "BuPO₃H₂ [butylphosphonic acid]", "note": "The full layer's own pose binds less well without the missing molecule.", "r²SCAN+rVV10": -0.54, "rev-vdW-DF2": -0.47, "optB88-vdW": -0.7, "HSE06-D3(BJ)": -0.56}, {"member": "EtOH [ethanol]", "r²SCAN+rVV10": -0.63, "rev-vdW-DF2": -0.52, "optB88-vdW": -0.81, "HSE06-D3(BJ)": -0.75, "ωB97M-V": -0.71}, {"member": "Hacac [acetylacetone (enol)]", "r²SCAN+rVV10": -0.79, "rev-vdW-DF2": -0.62, "optB88-vdW": -0.97, "HSE06-D3(BJ)": -0.88, "ωB97M-V": -0.85}, {"member": "Si(nPr)(OMe)₃ [trimethoxy(propyl)silane]", "r²SCAN+rVV10": -0.82, "rev-vdW-DF2": -0.68, "optB88-vdW": -1.03, "HSE06-D3(BJ)": -0.92}, {"member": "SiMe₂(NMe₂)₂ [bis(dimethylamino)dimethylsilane]", "r²SCAN+rVV10": -0.78, "rev-vdW-DF2": -0.61, "optB88-vdW": -0.94, "HSE06-D3(BJ)": -0.88, "ωB97M-V": -0.87}, {"member": "SiMe₃(NMe₂) [(dimethylamino)trimethylsilane]", "r²SCAN+rVV10": -0.61, "rev-vdW-DF2": -0.52, "optB88-vdW": -0.76, "HSE06-D3(BJ)": -0.67, "ωB97M-V": -0.66}, {"member": "aniline", "r²SCAN+rVV10": -0.77, "rev-vdW-DF2": -0.64, "optB88-vdW": -0.91, "HSE06-D3(BJ)": -0.85}, {"member": "hexyne [3-hexyne]", "r²SCAN+rVV10": -0.72, "rev-vdW-DF2": -0.57, "optB88-vdW": -0.9, "HSE06-D3(BJ)": -0.74, "ωB97M-V": -0.78}, {"member": "pyridine", "r²SCAN+rVV10": -0.69, "rev-vdW-DF2": -0.56, "optB88-vdW": -0.81, "HSE06-D3(BJ)": -0.78, "ωB97M-V": -0.69}]}, {"quantity": "the energy of the fastest reaction's top on the layer with one molecule missing, from the reactants, in eV"}]}